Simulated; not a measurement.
{"formula": "Ba7Nb3O15", "space_group": "P1", "property": "effective masses", "method": {"name": "r²SCAN without spin–orbit coupling or phonons, as the bare bands' conductivity masses, averaged over each edge's carriers at 300 K", "program": "The DFT code and BoltzTraP2 26.3.1", "known_error": "We have no test on magnets or on bands as narrow as its electrons' and holes', whose masses depend strongly on the functional, and whose real carriers often hop as small polarons."}, "notes": ["A carrier's mass is the harmonic mean over directions.", "The distance to the next band is the least at one k-point, among the states within 0.1 eV of the edge.", "A density-of-states mass is that of one band with both spins which would hold as many carriers.", "The moments are held in their order, which a real crystal may have lost at 300 K. Another order, even of nearly the same energy, can halve or double a heavy mass.", "Values are capped at 50 mₑ. A heavier mass is only rough, and the interpolation's noise can make it far too light.", "Coordinates of k are in the reciprocal axes of the conventional cell.", "The remaining notes are on the crystal's structure and ground state.", "Where the moments lie on non-metals, the gap in r²SCAN can be far narrower than a hybrid functional's.", "r²SCAN can choose the wrong magnetic order, or give one to a crystal that really has none."], "caution": "Some of these results are doubtful; see the notes after them.", "values": {"electron_mass_mₑ": 9.9, "electron_masses_by_direction_mₑ": {"along a": 3.5, "at 7° from the normal to the ac plane": "over 50", "at 6° from the normal to the ab plane": "over 50"}, "electron_density_of_states_mass_mₑ": 5.5, "effective_density_of_conduction_states_at_300_K_per_cm3": 3.2e+20, "conduction_bottom_at": "zone-boundary point k = (0.5, 0, 0.5)", "distance_to_the_next_conduction_band_of_its_spin_eV": 0.02, "distance_to_the_conduction_bottom_of_the_other_spin_eV": 3.07, "hole_mass_mₑ": 14, "hole_masses_by_direction_mₑ": {"at 2° from a": 6.6, "at 21° from [01−1]": 25, "at 21° from [1−1−1]": 46}, "hole_density_of_states_mass_mₑ": 8.4, "effective_density_of_valence_states_at_300_K_per_cm3": 6.2e+20, "valence_top_at": "zone-boundary point k = (0, 0.5, 0)", "distance_to_the_next_valence_band_of_its_spin_eV": 0.0, "distance_to_the_valence_top_of_the_other_spin_eV": 0.01}, "structure": {"cell": {"a": 8.987, "b": 10.663, "c": 10.738, "alpha": 79.07, "beta": 63.9, "gamma": 64.6}, "sites": [["Ba", "1a", 0, 0, 0], ["Ba", "1a", -0.0061, 0.9224, 0.6448], ["Ba", "1a", 0.0995, 0.124, 0.2633], ["Ba", "1a", 0.1675, 0.3265, 0.835], ["Ba", "1a", 0.1804, 0.474, 0.1773], ["Ba", "1a", 0.3098, 0.5252, 0.4304], ["Ba", "1a", 0.4077, 0.7284, 0.0633], ["Ba", "1a", 0.4175, 0.9207, 0.6449], ["Ba", "1a", 0.515, 0.1332, 0.2737], ["Ba", "1a", 0.6437, 0.1739, 0.5265], ["Ba", "1a", 0.6579, 0.3199, 0.8681], ["Ba", "1a", 0.7372, 0.5119, 0.4432], ["Ba", "1a", 0.822, 0.6483, 0.7046], ["Ba", "1a", 0.8401, 0.7231, 0.054], ["Nb", "1a", 0.0919, 0.2233, 0.5716], ["Nb", "1a", 0.3157, 0.6141, 0.7525], ["Nb", "1a", 0.4338, 0.8236, 0.3511], ["Nb", "1a", 0.5085, 0.0332, 0.9501], ["Nb", "1a", 0.7314, 0.4246, 0.1328], ["Nb", "1a", 0.9431, 0.8243, 0.3522], ["O", "1a", 0.0545, 0.7586, 0.1591], ["O", "1a", 0.0704, 0.0913, 0.7311], ["O", "1a", 0.1409, 0.5768, 0.7048], ["O", "1a", 0.1515, 0.8246, 0.3567], ["O", "1a", 0.1614, 0.2972, 0.3822], ["O", "1a", 0.1377, 0.7887, 0.8294], ["O", "1a", 0.2693, 0.0048, 0.4432], ["O", "1a", 0.2915, 0.0185, 0.9771], ["O", "1a", 0.293, 0.5013, 0.9078], ["O", "1a", 0.3316, 0.1895, 0.5641], ["O", "1a", 0.3813, 0.2019, 0.0794], ["O", "1a", 0.3588, 0.7329, 0.5355], ["O", "1a", 0.4529, 0.9158, 0.1682], ["O", "1a", 0.4394, 0.4448, 0.6252], ["O", "1a", 0.4964, 0.4508, 0.1368], ["O", "1a", 0.5329, 0.1472, 0.7958], ["O", "1a", 0.5395, 0.6443, 0.2601], ["O", "1a", 0.536, 0.6278, 0.7181], ["O", "1a", 0.6429, 0.8229, 0.3479], ["O", "1a", 0.6884, 0.8589, 0.8747], ["O", "1a", 0.6594, 0.3518, 0.3224], ["O", "1a", 0.6792, 0.0709, 1.0033], ["O", "1a", 0.7525, 0.5566, 0.9732], ["O", "1a", 0.7711, 0.8898, 0.5436], ["O", "1a", 0.8507, 0.0158, 0.2854], ["O", "1a", 0.879, 0.2661, 0.0233], ["O", "1a", 0.9118, 0.4613, 0.1614], ["O", "1a", 0.9026, 0.1962, 0.5471], ["O", "1a", 0.9502, 0.3817, 0.6817], ["O", "1a", 0.9706, 0.6329, 0.4172]], "relaxed_in": "r²SCAN", "starting_structure": "a guess, made by putting other elements into another crystal's structure, and relaxing or resizing it with learned potentials"}, "ground_state": {"method": "r²SCAN", "program": "dft", "energy_above_hull_meV_per_atom": 24, "magnetic_order": "ferromagnetic", "kind_of_order_is_decided_in_this_method": false}, "notes_on_the_results": {"notes": ["Electrons, whose edge lies at the zone-boundary point k = (0.5, 0, 0.5): 3.51 mₑ along a, 61 at 7° from the normal to the ac plane and 310 at 6° from the normal to the ab plane, with a harmonic mean of 9.86. Their density-of-states mass, that of one band with both spins which would hold as many carriers as all their valleys do, is 5.48 mₑ. At the edge's own wavevector, the next band of its spin lies 0.06 eV higher. Among the states within 0.1 eV of the edge, that vertical distance falls to about 0.02 eV. The other spin's edge lies about 3.07 eV higher.", "The gap of these bands, 0.97 eV, is well under HSE06's, 2.21, so their edges may be other states than the real ones, or have other shapes.", "The remaining notes are on the crystal's structure and ground state.", "The magnetic order is undecided, since the lowest states are too close to rank with confidence."]}, "run_times": {"this_property": ["r²SCAN single point with band energies, 8 runs (50 atoms, 72 k-points, spin-polarised): from 4.5 min (bands at 42 k-points) to 10 min (bands at 221 k-points) on 16 vCPUs (AMD EPYC), summing to 64 min.", "BoltzTraP2, band interpolation and Boltzmann transport (50 atoms, 26 bands, 515 irreducible k-points): 13 s on 4 vCPUs (AMD EPYC).", "Together these used 17 vCPU-hours."]}}